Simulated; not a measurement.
{"reaction": "PtCl2(CO)2 + SiCl2 → Pt(SiCl3)Cl(CO)2", "what": "Insertion in the gas: SiCl2 inserts into the Pt–Cl bond.", "about": "One reaction of two uncharged molecules in the gas. The first is a precursor for atomic layer or chemical vapour deposition, a fragment of one or the product of its earlier exchanges, and the other a co-reactant, etchant, by-product or radical that it may meet. Such reactions run where doses overlap, and are only analogues of those on a surface. The reaction was listed by rule, so the same pair may react faster in another way, and its molecules may never have been made. Each is taken as a monomer, though some, such as BH3 and many of Al's, dimerise. Formulas show which atoms are joined, and no multiple bonds.", "method": {"program": "PySCF 2.15.1, in Gaussian basis sets with density fitting. Elements beyond Kr have scalar-relativistic core potentials, and lighter ones no relativity.", "search": "The learned potential OrbMol-v2 searched each molecule's shapes, conformers and spins. It sought the path from random guesses with the bonds half made, and by drawing the free molecules together, and followed each saddle down on both sides. Isomers of one complex are taken to interconvert freely.", "structures": "The lowest few forms of each molecule and the lowest path's saddles were relaxed in ωB97X-D3(BJ), in def2-TZVP with def2-SVP on C and H. So were that path's intermediates, and the reactants' complex and the deepest one where the potential binds them by over 34 kJ/mol, in one whole spin. That functional also gave the harmonic vibrations (by finite differences), the dipoles, the Mayer bond orders and the Hirshfeld charges, whose free atoms are spherical, spin-restricted Hartree–Fock ones.", "energies": "Single points on those structures in def2-TZVPD, with no counterpoise correction. ωB97M-V is the main method, and each molecule has the spin that is lowest in it. Open shells are unrestricted, and so is a singlet saddle, pair's complex or molecule with a partly filled d shell, where ωB97X-D3(BJ) finds that lower. Those states were tested for stability only in that functional, from which the others start. The d⁰ molecules of Cr, Ru and Os were tested too, unless a doubt says otherwise, but are taken as open shells only where all four functionals prefer that by 8 kJ/mol or more, since exact exchange favours it. Other singlet molecules are restricted and untested. r²SCAN has no exact exchange, and usually puts barriers too low. Spin–orbit coupling is left out, but for the levels of free O, OH and halogen atoms, which are from separate first-order PBE0 runs in our DFT code.", "CCSD(T)": "On restricted Hartree–Fock orbitals with a frozen core, in def2-TZVPP, plus MP2's change on going to def2-QZVPP. It isn't extrapolated to a complete basis. Transition metals' outer s and p shells, and the d shells of Ga to Br and In to I, are correlated in these valence bases with no counterpoise correction, which overbinds their saddles and complexes (by up to 26 kJ/mol, or 39%, in a few tests in MP2).", "thermal_terms": "Ideal gases at 1 bar, of rigid rotors with unscaled harmonic vibrations, each in one conformer. The entropy of modes under about 100 cm⁻¹ is damped by Grimme's formula. All the methods share these terms.", "rates": "Transition-state theory from the free reactants over each saddle, with Eckart's tunnelling. That is in series with their meeting, as hard spheres 5 Å across, and with the products' parting, by detailed balance with such a meeting (or for a single product, with its falling apart at kT/h). They're forward rates, in the limit of high pressure, with any complex in a steady state. An error of 10 kJ/mol changes one eightfold at 300 °C. The shared entropies' error can be tenfold too, and isn't in the spread."}, "known_errors": ["Against measurements on small molecules, ωB97M-V missed three of our five marks. Its reaction enthalpies are off by 7 kJ/mol on average (8%) in 27 cases with no transition metal, which passed, and by 20 (24%) in 14 with one, which missed. Its 16 rates of abstraction are off threefold on average, which passed. Its 12 other rates are off twentyfold, and their changes between like cases by 106%, which missed. The worst are its only two of transition metals: Ti(NMe2)4 with NH3 is ten million times too slow, for no known reason, and Fe(CO)4 with H2, which changes spin, 20,000 times too fast. Its 20 activation energies are off by 7 kJ/mol (42%), which missed. In that order CCSD(T), which lacks that Ti case, is off by 6%, 16%, elevenfold, eightfold and 21%. Four more cases have no calculated rate. Nearly all the rates are of silanes and germanes, and none is of Mo, W, Ru, Rh or Ir, nor of an exchange between centres, a silylation, an addition to an oxo or a transfer of O.", "In 47 random cases with a rate, most of them small, a separate search from other random starts gave one over ten times higher in 1 (2%), by 300,000 times, and over ten times lower in 2.", "DFT refines only the potential's lowest saddle for a stage, unless that fails. "], "molecules": {"PtCl2(CO)2": {"spin": "singlet", "reacting_bonds": ["Pt–Cl 2.28 Å, order 0.81"], "charges_e": ["Pt +0.33"], "dipole_D": 5.68, "symmetry_number": 2}, "SiCl2": {"spin": "singlet", "dipole_D": 0.89, "symmetry_number": 2}, "Pt(SiCl3)Cl(CO)2": {"spin": "singlet", "reacting_bonds": ["Pt–Si 2.31 Å, order 0.91", "Si–Cl 2.05 Å, order 1.18"], "charges_e": ["Pt +0.21", "Si +0.19"], "dipole_D": 1.18, "symmetry_number": 2}}, "the_parted_bond_in_the_product": "Pt–Cl 3.59 Å, order 0.03", "reaction_enthalpy_at_298_K_kJ_mol": {"ωB97M-V": -263.8, "PW6B95-D3(BJ)": -259.7, "PBE0-D3(BJ)": -271.5, "r²SCAN-D4": -266.3, "CCSD(T)": -266.5, "range": "11.8 kJ/mol, 4% of their mean size", "signs": "agree"}, "of_which_zero_point_kJ_mol": 5.5, "reaction_entropy_at_298_K_J_mol_K": -176.4, "ωB97M-V_reaction_free_energy_at_1_bar_kJ_mol": {"100 °C": -197.0, "200 °C": -178.1, "300 °C": -159.2, "400 °C": -140.4}, "paths": [{"whole_spin": "singlet", "tries": 192, "path": "The lowest that one search found. A lower one may exist.", "another_search": "Those tries were in two searches, of which the other gave a path that DFT didn't confirm whole.", "stages": [{"no_barrier": "On the potential the free reactants can fall together into the product with no barrier. ωB97X-D3(BJ) single points at 20 places on that approach, from +1 to -304 kJ/mol over those molecules in their lowest spins, show none over 4 kJ/mol, though one between two of them wouldn't show, and that functional and basis tend to bind more than ωB97M-V does."}], "lowest_complexes_found": [{"what": "the reactants' complex", "enthalpy_over_the_free_reactants_at_298_K_kJ_mol": {"ωB97M-V": -36.0, "PW6B95-D3(BJ)": -35.9, "PBE0-D3(BJ)": -38.7, "r²SCAN-D4": -32.8, "range": "5.9 kJ/mol, 16% of their mean size", "signs": "agree"}, "entropy_at_298_K_J_mol_K": -159.0, "parting": ["Pt–Cl 2.32 Å, order 0.62"], "forming": ["Pt–Si 3.75 Å, order 0.00", "Si–Cl 2.52 Å, order 0.45"], "charge_on_the_first_reactants_atoms_e": 0.24}]}], "rates": {"no_saddle": "The methods enter only by the reaction's free energy, so their agreement says nothing of the rate's error.", "°C": [100, 200, 300, 400], "log10_rate_constant_cm3_per_molecule_and_s": {"hard spheres": [-9.6, -9.5, -9.5, -9.5]}, "ωB97M-V_log10_chance_per_collision": [0.0, 0.0, 0.0, 0.0], "ωB97M-V_limited_at_300_°C_by": "the reactants' meeting, so this is only a ceiling, and the need to line up can make the real rate far lower"}, "doubts": ["A single product has to lose its energy in collisions, so at a reactor's low pressure the rate can be far lower, or the product may fall apart in another way."], "run_times": ["search over shapes, conformers and spins, with the learned potential OrbMol-v2, 3 runs (3 to 10 atoms): 10 to 36 s each on 4 vCPUs (AMD EPYC, Intel Xeon).", "ωB97X-D3(BJ) relaxations and vibrations, and single points in four functionals, in PySCF, 2 runs (7 to 10 atoms): 1,823 to 2,332 s each on 16 vCPUs (AMD EPYC).", "ωB97X-D3(BJ) relaxations and vibrations, and single points in four functionals, in PySCF (3 atoms): 74 s on 4 vCPUs (AMD EPYC).", "search for a reaction's path, with the learned potential OrbMol-v2, 2 runs (10 atoms): 263 to 343 s each on 16 vCPUs (AMD EPYC).", "ωB97X-D3(BJ) saddle search and vibrations, and single points in four functionals, in PySCF (10 atoms): 9,052 s on 16 vCPUs (AMD EPYC).", "ωB97X-D3(BJ) relaxation of a complex, its vibrations, and single points in four functionals, in PySCF, 2 runs (10 atoms): 990 to 1,167 s each on 16 vCPUs (AMD EPYC, Intel Xeon).", "ωB97X-D3(BJ) single points along a path, in PySCF (10 atoms): 728 s on 16 vCPUs (AMD EPYC).", "CCSD(T) in a triple-zeta basis, and MP2 in that and a quadruple-zeta one, in PySCF (7 atoms): 822 s on 16 vCPUs (AMD EPYC).", "CCSD(T) in a triple-zeta basis, and MP2 in that and a quadruple-zeta one, in PySCF (3 atoms): 32 s on 4 vCPUs (AMD EPYC).", "CCSD(T) in a triple-zeta basis, and MP2 in that and a quadruple-zeta one, in PySCF (10 atoms): 4,093 s on 32 vCPUs (AMD EPYC)."]}